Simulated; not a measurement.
{"subject": "Segregation of N to the Σ13 (431)[-111] symmetric tilt boundary of Mo (bcc)", "series": ["Guests at the Σ13 (431)[-111] symmetric tilt boundary of Mo (bcc), in which the guest changes", "N at the grain boundaries of Mo (bcc), in which the boundary changes", "N at the Σ13 (431)[-111] symmetric tilt boundary of bcc metals, in which the host changes"], "method": "Plane-wave PAW r²SCAN, at a cutoff of 510 eV, with no spin–orbit coupling, zero-point energy or entropy. The periodic cell has 160 sites and one guest for every 1.01 nm² of the boundary, 10.3 Å from its images. Its size is fixed, and its second boundary, whose atoms are held, is 12.6 Å away. The learned potential PET-MAD proposed forms at the boundary from 60 starts. r²SCAN relaxed 7 of those forms, mostly the likeliest to be lowest. The perfect crystal, in a cell of 128 sites, was searched likewise. The starts had the guest both on sites and in holes, and an atom that it replaces goes to the perfect crystal. A guest beside a vacancy wasn't tried, and a large one may lie lower there. Relaxations ran to 0.015 eV/Å, looser than the program's default, on 4 k-points with a Gaussian smearing of 0.25 eV. Each energy is a single point on 24 k-points, at a smearing of 0.15 eV, with a search for lower electronic states, extrapolated to no smearing. In those the program solves a few k-points and interpolates to the rest, which isn't its default, and the search's trials take a coarser mesh. The other cells' meshes are about as dense. The other methods are such single points on r²SCAN's lowest structures, scaled to their own volume of Mo: PBEsol (480 eV, lengths × 0.9932) and RPBE (480 eV, lengths × 1.008). Neighbours are an element's atoms up to 1.25 times as far as its nearest. A segregation energy is a form's energy less that of the guest's lowest form in the perfect crystal, so a negative one means that the boundary binds it. Whether the guest would dissolve or precipitate isn't tested.", "known_errors": "In our tests on 14 cases in metals, twice the area moved the lowest segregation energy by 0.04 eV on average (6% of the mean size, and at most 0.20 eV), and the change in the work of separation by 0.05 eV on average (5% of the mean size, and at most 0.39 eV). Harder searches on other potentials found a form over 0.05 eV lower, in the bulk or at the boundary, in none of 40 random cases, and on the faces in 1 of 40.", "lab_check": "This sort missed its lab check, of segregation energies in metals. Differences between guests' enthalpies in one metal were off by 0.43 eV, or 139% of their measured size. The median of three of our higher-energy boundaries stood for a polycrystal. Ours is the lowest site's energy at 0 K, while a measurement is made hot, and averages over many sites.", "clean_boundary": {"method": "r²SCAN", "crystal": "bcc", "sigma": 13, "disorientation_deg": 27.8, "energy_J_m2": 1.931, "excess_volume_A": 0.25, "work_of_separation_J_m2": 4.53, "roomiest_hole_radius_A": 2.06, "roomiest_hole_radius_in_the_bulk_A": 1.76, "repeat_in_coincidence_cells": 1, "found_by": "A search of 2,399 trials on interatomic potentials, ranked by the learned PET-MAD, varied the grains' slide, the boundary's number of atoms and its repeat, at the crystal's composition. r²SCAN relaxed the lowest candidates, and this is the lowest of those that ended soundly, or the simplest that ties with it."}, "in_the_perfect_crystal": [{"form": "interstitial", "r²SCAN": {"nearest_site_of_the_clean_cell_A": 1.58, "guest_to_neighbours_A": {"Mo": [1.93, 1.93, 2.19, 2.19, 2.19, 2.19]}, "guest_Voronoi_volume_A3": 9.2, "largest_move_of_the_host_A": 0.35, "guest_Bader_charge_e": -1.54}}, {"form": "in place of Mo", "r²SCAN": {"site_without_the_guest": {"neighbours": "14 Mo at a mean 2.91 Å", "Voronoi_volume_A3": 15.6}, "guest_off_that_site_A": 1.37, "guest_to_neighbours_A": {"Mo": [2.03, 2.12, 2.12, 2.12, 2.12]}, "guest_Voronoi_volume_A3": 12.8, "largest_move_of_the_host_A": 0.25, "guest_Bader_charge_e": -1.41, "above_the_lowest_eV": 1.05}}], "at_the_boundary": [{"form": "interstitial, 0.8 Å from the plane", "such_places_per_nm2": 7.9, "r²SCAN": {"nearest_site_of_the_clean_cell_A": 1.93, "guest_to_neighbours_A": {"Mo": [2.09, 2.1, 2.11, 2.18, 2.21, 2.27]}, "guest_Voronoi_volume_A3": 10.4, "largest_move_of_the_host_A": 0.16, "guest_Bader_charge_e": -1.52, "segregation_energy_eV": -1.66}}, {"form": "interstitial, 1.3 Å from the plane", "such_places_per_nm2": 7.9, "r²SCAN": {"nearest_site_of_the_clean_cell_A": 1.55, "guest_to_neighbours_A": {"Mo": [2.04, 2.08, 2.13, 2.14, 2.15, 2.22]}, "guest_Voronoi_volume_A3": 9.8, "largest_move_of_the_host_A": 0.64, "guest_Bader_charge_e": -1.53, "segregation_energy_eV": -1.65}}, {"form": "interstitial, 0.8 Å from the plane", "such_places_per_nm2": 7.9, "r²SCAN": {"nearest_site_of_the_clean_cell_A": 1.82, "guest_to_neighbours_A": {"Mo": [2.04, 2.05, 2.06, 2.08, 2.09]}, "guest_Voronoi_volume_A3": 11.1, "largest_move_of_the_host_A": 0.23, "guest_Bader_charge_e": -1.45, "segregation_energy_eV": -1.59}}, {"form": "interstitial, 0.5 Å from the plane", "such_places_per_nm2": 7.9, "r²SCAN": {"nearest_site_of_the_clean_cell_A": 1.84, "guest_to_neighbours_A": {"Mo": [2.07, 2.1, 2.19, 2.23, 2.27, 2.37]}, "guest_Voronoi_volume_A3": 11.0, "largest_move_of_the_host_A": 0.25, "guest_Bader_charge_e": -1.45, "segregation_energy_eV": -1.58}}, {"form": "interstitial, 1.8 Å from the plane", "such_places_per_nm2": 7.9, "r²SCAN": {"nearest_site_of_the_clean_cell_A": 1.36, "guest_to_neighbours_A": {"Mo": [2.02, 2.05, 2.14, 2.17, 2.18, 2.23]}, "guest_Voronoi_volume_A3": 10.1, "largest_move_of_the_host_A": 0.78, "guest_Bader_charge_e": -1.52, "segregation_energy_eV": -1.5}}, {"form": "interstitial, 0.8 Å from the plane", "such_places_per_nm2": 7.9, "r²SCAN": {"nearest_site_of_the_clean_cell_A": 1.59, "guest_to_neighbours_A": {"Mo": [1.98, 1.99, 2.1, 2.1, 2.12]}, "guest_Voronoi_volume_A3": 10.5, "largest_move_of_the_host_A": 0.41, "guest_Bader_charge_e": -1.49, "segregation_energy_eV": -1.24}}], "lowest_form": {"segregation_energy_eV": {"r²SCAN": -1.66, "PBEsol": -1.65, "RPBE": -1.5}, "agreement": "The methods agree on the sign. In r²SCAN, PBEsol and RPBE the boundary binds the guest. They span 0.16 eV, or 10% of the largest."}, "cohesion": {"method": "The cell is parted at the weakest cut that was found for the clean boundary (others may be as weak) by 13 Å of vacuum, with a dipole correction, and relaxed. The change in the work of separation is the guest's energy on the faces less that in its lowest form at the boundary (Rice and Wang's measure), so a positive one strengthens it and a negative one embrittles it. This is ideal brittle parting, with no plasticity, and it matters only as far as the guest gathers there. r²SCAN relaxed 6 of the potential's forms on the faces.", "lab_check": "This sort passed its lab check, of the sign of a guest's effect on cohesion in metals. Most of those measurements are loose, and the size of the change is unchecked.", "with_the_guest_in_its_lowest_form_on_or_just_under_either_face": {"form": "added, 0.4 Å beyond the outermost plane of a face", "r²SCAN": {"guest_to_neighbours_A": {"Mo": [1.92, 1.96, 2.13]}, "largest_move_of_the_host_A": 0.14, "guest_Bader_charge_e": -1.29, "change_in_work_function_eV": 0.06, "segregation_energy_eV": -2.6}, "change_in_work_of_separation_eV_per_guest": {"r²SCAN": -0.94, "PBEsol": -0.77, "RPBE": -1.06}, "at_this_coverage": {"r²SCAN": {"J_m2": -0.15, "percent_of_the_clean_work": -3.3}}, "agreement": "The methods agree on the sign. In r²SCAN, PBEsol and RPBE it lowers the work of separation of the boundary. They span 0.29 eV, or 27% of the largest."}, "with_the_guest_left_where_that_cut_finds_it": {"form": "added, 0.8 Å beyond the outermost plane of a face", "r²SCAN": {"guest_to_neighbours_A": {"Mo": [1.95, 1.97, 2.03]}, "largest_move_of_the_host_A": 0.15, "guest_Bader_charge_e": -1.27, "change_in_work_function_eV": 0.1, "segregation_energy_eV": -2.2}, "change_in_work_of_separation_eV_per_guest": {"r²SCAN": -0.54, "PBEsol": -0.42, "RPBE": -0.69}, "at_this_coverage": {"r²SCAN": {"J_m2": -0.09, "percent_of_the_clean_work": -1.9}}, "agreement": "The methods agree on the sign. In r²SCAN, PBEsol and RPBE it lowers the work of this parting, which isn't the easiest. They span 0.27 eV, or 39% of the largest."}}, "structure": {"about": "The lowest form at the boundary, relaxed in r²SCAN, in Å, from the guest outwards. The boundary is normal to z.", "cell": [[10.915, 0.0, 0.0], [-4.548, 9.276, 0.0], [0.0, 0.0, 25.211]], "atoms": "N 0.00 0.00 0.00; Mo 1.21 -0.44 -1.65; Mo -1.26 0.02 1.68; Mo 0.26 -2.08 0.18; Mo 0.07 1.98 -0.90; Mo -1.62 -0.39 -1.45; Mo 1.53 0.01 1.68; Mo 0.76 2.61 1.43; Mo -2.51 -2.17 0.19; Mo -2.70 2.03 -0.92; Mo -1.99 2.56 1.41; Mo 2.82 2.01 -0.94; Mo -0.41 -2.64 2.52; Mo 3.03 -2.12 0.16; Mo -0.74 1.36 -3.37; Mo -0.72 -2.96 -2.15; Mo -0.28 1.69 3.73; Mo 0.17 -1.14 -3.98; Mo 3.84 -0.41 -1.55; Mo 2.00 1.37 -3.39; Mo 2.01 -2.97 -2.15; Mo -3.94 0.00 1.69; Mo 2.31 -2.63 2.50; Mo 0.57 -0.76 4.23; Mo 4.22 0.00 1.68; Mo 3.48 2.55 1.40; Mo -4.36 -0.41 -1.53; Mo -0.77 4.62 -0.12; Mo 2.45 1.69 3.74; Mo -3.14 -2.62 2.54; Mo 1.06 3.87 -2.67; Mo -2.16 -0.77 4.26; Mo -2.56 -1.14 -3.97; Mo -1.66 3.85 -2.67; Mo 1.95 4.61 -0.14; Mo -3.46 1.35 -3.36; Mo -3.44 -2.95 -2.16; Mo -3.01 1.70 3.74; Mo 2.92 -1.15 -4.02; Mo -1.20 4.25 3.13; Mo 3.30 -0.76 4.24; Mo 1.54 4.25 3.13; Mo -4.72 2.54 1.42; Mo -3.49 4.62 -0.11; Mo -5.40 2.00 -0.93; Mo 1.10 -3.65 -4.59; Mo 4.73 1.36 -3.38; Mo 1.09 0.63 -5.85; Mo 4.74 -2.96 -2.17; Mo 0.16 3.14 -5.19; Mo -1.22 -3.28 4.97; Mo -1.63 -3.64 -4.59; Mo -1.64 0.63 -5.85; Mo 1.51 -3.27 4.95; Mo 5.74 -2.12 0.18; Mo 5.04 -2.61 2.51; Mo -1.20 1.00 6.17; Mo 1.53 1.00 6.17; Mo -4.40 3.86 -2.67; Mo -4.88 -0.76 4.25; Mo -3.93 4.24 3.12; Mo -2.57 3.14 -5.18; Mo 0.61 3.51 5.57; Mo 2.89 3.14 -5.19; Mo -0.76 -1.85 -6.45; Mo -2.12 3.50 5.57; Mo -0.31 -1.49 6.76; Mo 1.97 -1.85 -6.44; Mo 5.63 -1.15 -3.99; Mo 3.82 -3.65 -4.59; Mo 3.82 0.63 -5.86; Mo -5.74 1.69 3.74; Mo 4.24 -3.27 4.95; Mo -4.36 0.63 -5.85; Mo 2.41 -1.49 6.76; Mo 3.34 3.50 5.57; Mo -3.93 1.00 6.17; Mo -3.48 -1.85 -6.44; Mo -3.04 -1.49 6.76; Mo 4.26 1.00 6.17; Mo -6.21 4.62 -0.11; Mo -5.30 3.14 -5.18; Mo -0.74 2.41 -7.66; Mo -4.85 3.50 5.57; Mo 4.71 -1.86 -6.45; Mo 1.99 2.42 -7.66; Mo 0.17 -4.36 -7.05; Mo 0.19 -0.09 -8.36; Mo 0.62 -4.00 7.43; Mo -6.65 4.24 3.13; Mo -0.32 2.79 8.02; Mo -7.13 3.86 -2.68; Mo 5.14 -1.48 6.76; Mo 0.61 0.29 8.62; Mo -2.56 -4.36 -7.04; Mo -2.11 -4.00 7.43; Mo -2.54 -0.09 -8.36; Mo -3.47 2.41 -7.66; Mo 2.89 -4.36 -7.05; Mo 6.55 -3.65 -4.59; Mo 2.41 2.79 8.02; Mo 2.91 -0.09 -8.36; Mo -2.12 0.29 8.62; Mo -3.05 2.79 8.02; Mo 3.35 -4.00 7.43; Mo 6.97 -3.27 4.97; Mo 3.33 0.29 8.62; Mo 1.04 -2.55 -8.88; Mo -1.68 -2.55 -8.87; Mo -1.21 -2.22 9.24; Mo 1.52 -2.22 9.24; Mo -5.27 -0.09 -8.37; Mo -4.85 0.28 8.62; Mo 3.77 -2.55 -8.88; Mo 5.62 -4.36 -7.05; Mo -6.20 2.42 -7.66; Mo -5.78 2.79 8.02; Mo -3.94 -2.22 9.24; Mo 1.17 1.78 -10.10; Mo 0.14 4.18 -9.49; Mo -1.56 1.78 -10.10; Mo 6.08 -4.00 7.43; Mo 4.25 -2.22 9.24; Mo -2.58 4.18 -9.49; Mo -1.24 2.09 10.45; Mo 2.87 4.18 -9.49; Mo 1.49 2.09 10.45; Mo 0.63 4.55 9.94; Mo 3.90 1.78 -10.10; Mo -0.74 -0.85 -10.92; Mo -0.32 -0.46 11.07; Mo -4.29 1.78 -10.10; Mo 1.99 -0.85 -10.92; Mo -2.09 4.55 9.94; Mo 6.50 -2.55 -8.88; Mo 2.41 -0.46 11.07; Mo -3.97 2.09 10.45; Mo 4.22 2.09 10.45; Mo -3.04 -0.46 11.07; Mo -3.47 -0.85 -10.92; Mo -5.31 4.18 -9.49; Mo 0.02 -3.40 -11.20; Mo 4.72 -0.85 -10.92; Mo -4.82 4.55 9.94; Mo -2.70 -3.40 -11.20; Mo 2.75 -3.40 -11.20; Mo 0.72 -2.86 11.68; Mo -2.01 -2.86 11.68; Mo 5.14 -0.46 11.07; Mo 0.48 1.24 -12.44; Mo 3.44 -2.86 11.68; Mo -2.25 1.24 -12.44; Mo 3.21 1.24 -12.44; Mo 5.48 -3.40 -11.20; Mo -0.29 3.78 12.50; Mo 2.44 3.78 12.50; Mo -7.55 4.55 9.94; Mo -3.02 3.78 12.50; Mo -4.98 1.24 -12.44; Mo 6.17 -2.86 11.68; Mo -5.75 3.78 12.50"}, "run_times": ["relaxations with the learned potential PET-MAD, which propose the guest's sites, 3 runs (128 to 160 atoms): 62 to 274 s each on 16 vCPUs (AMD EPYC).", "r²SCAN relaxation, 3 runs (128 to 129 atoms): 151 to 304 s each on 8 vCPUs (AMD EPYC).", "r²SCAN single point, with a search for lower electronic states, in the DFT code, 7 runs (128 to 161 atoms): 35 to 76 s each on one H200.", "PBEsol stresses of the perfect crystal, for its lattice, in the DFT code (1 atoms): 5 s on 16 vCPUs (AMD EPYC).", "PBEsol single point, with a search for lower electronic states, in the DFT code, 2 runs (128 to 129 atoms): 269 to 284 s each on 16 vCPUs (AMD EPYC).", "RPBE stresses of the perfect crystal, for its lattice, in the DFT code (1 atoms): 4 s on 16 vCPUs (AMD EPYC).", "RPBE single point, with a search for lower electronic states, in the DFT code, 2 runs (128 to 129 atoms): 164 to 181 s each on 16 vCPUs (AMD EPYC).", "r²SCAN relaxation, 16 runs (160 to 161 atoms): 15 to 40 s each on one H200.", "r²SCAN relaxation, 3 runs (160 atoms): 369 to 591 s each on 16 vCPUs (AMD EPYC).", "r²SCAN single point, with a search for lower electronic states, in the DFT code, 6 runs (161 atoms): 1,141 to 3,049 s each on 16 vCPUs (AMD EPYC, Intel Xeon).", "PBEsol single point, with a search for lower electronic states, in the DFT code, 5 runs (160 to 161 atoms): 27 to 41 s each on one H200.", "RPBE single point, with a search for lower electronic states, in the DFT code, 5 runs (160 to 161 atoms): 27 to 49 s each on one H200."]}